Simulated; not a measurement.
{"material": "P4₁2₁2 SiO₂(001) on R-3m NaHoS₂(10-14)", "family": "junctions of semiconductors and insulators", "design": {"substrate": "NaHoS2", "film": "SiO2 P4_12_12", "fit": 1}, "method": "One abrupt interface between two stoichiometric slabs in vacuum, at 0 K, with the film strained to the substrate. Indices are on the axes of each space group's standard setting. Each crystal was relaxed beforehand in r²SCAN+rVV10 in VASP. The learned potential PET-MAD ranked its faces and endings, and with D3 chose the arrangement, and but for magnetic metals and some other magnets set the film's thinning and inner displacements and each slab's far face, which DFT holds as they are. r²SCAN+rVV10 in our DFT code (PAW, 480 eV, dipole correction) relaxed up to 6 Å on each side of the interface, and the same atoms of each slab alone, for up to three pairs of endings. The values are those of the pair with the highest work of separation less the cost of its two cuts, which is the potential's less what the bare slabs gain in DFT. Band edges are those of the unstrained bulk crystals in HSE06, plus any spin–orbit shift from r²SCAN in VASP, lined up by the atoms' potentials in each slab's middle, and followed to the interface along any field there.", "check_against_measurements": {"summary": "The valence offsets were compared with published measurements on 103 pairs, whatever face was measured, and the conduction offsets on 40, many of them derived from measured gaps. They were 0.91 and 0.93 eV off (root mean square). Half of the valence offsets were within 0.38 eV, but 19 missed by over 1 eV, and the worst by 3.9 eV. Sorted afterwards, those with a face that is said to be made neutral by a partly filled plane, or with a warning of a field, did no better than predicting no change, and those with a gap of over 6 eV were about 1.2 eV off. The work and the dipole are unchecked. About a fifth of the library was added after this comparison: most of its magnets, ordered alloys and semimetals, every crystal of over 24 atoms, and those with Pr, Nd or a noble gas.", "properties": {"valence offset": {"bar": "missed, with a mean error in a change of 0.92 eV, against a bar of 0.35 and 1.76 for predicting no change", "least_change_taken_as_resolved": "0.95 eV"}, "conduction offset": {"bar": "missed, with a mean error in a change of 0.70 eV, against a bar of 0.35 and 1.42 for predicting no change", "least_change_taken_as_resolved": "0.95 eV"}}}, "known_limit": "Where our DFT code holds a lanthanide's 4f shell in the core, it uses pslibrary's PAW files with an added f projector. That projector was set by agreement with VASP, so a repeat in VASP isn't wholly independent.", "warnings": ["The 4f electrons of Ho are held in the core, as for a trivalent atom, by pslibrary's PAW files with an added f projector that was set by agreement with VASP.", "Nothing tests how far the two crystals would react in time, or whether this interface could be grown. Other faces, endings or oxygen contents can give very different values."], "caution": "Some of these results are doubtful; see the notes after them.", "substrate": {"formula": "NaHoS2", "space_group": "R-3m", "lattice_lengths_A": [3.932, 3.932, 19.651], "face": "(10-14)", "cells_in_the_ending": 1, "outer_planes_before_relaxing": "NaHoS₂, NaHoS₂ at 2.9 Å", "on_the_relaxed_bare_face": "each element's outermost atom lies at a depth of 0.0 Å for S, 0.1 Å for Na and 0.3 Å for Ho", "hse06_gap_eV": 3.11, "r2scan_rvv10_gap_without_spin_orbit_coupling_eV": 2.61, "spin_orbit_coupling_included": true, "bare_ionisation_energy_eV": 5.76, "bare_electron_affinity_eV": 2.65}, "film": {"formula": "SiO2", "space_group": "P4_12_12", "lattice_lengths_A": [4.954, 4.954, 6.855], "face": "(001)", "cells_in_the_ending": 1, "outer_planes_before_relaxing": "O, Si at 1.3 Å, O at 1.7 Å, O at 2.5 Å", "on_the_relaxed_bare_face": "each element's outermost atom lies at a depth of 0.0 Å for O and 1.4 Å for Si", "note": "The lattice lengths are the unstrained crystal's, and the bare levels the strained film's.", "hse06_gap_eV": 7.56, "r2scan_rvv10_gap_without_spin_orbit_coupling_eV": 6.27, "spin_orbit_coupling_included": false, "bare_ionisation_energy_eV": 10.52, "bare_electron_affinity_eV": 2.96}, "fit": "5 cells of SiO₂(001) on 4 of NaHoS₂(10-14), with [2-10] along [4-40-1], in 125.4 Å² and 277 atoms; the film is strained by +1.8% and +0.4% in the plane and −0.8% along its normal", "values": {"valence_offset_eV": -2.7, "conduction_offset_eV": 1.75, "work_of_separation_J_per_m2": 0.89, "shortest_distance_across_A": 2.13, "interface_dipole_eV": 2.05, "alignment": "straddling (type I), with the lower conduction edge in NaHoS₂ and the higher valence edge in NaHoS₂"}, "standard_errors": {}, "definitions": {"valence_offset_eV": "The film's valence edge less the substrate's.", "conduction_offset_eV": "The film's conduction edge less the substrate's.", "work_of_separation_J_per_m2": "The energy to part the interface into two relaxed slabs, with the film still strained.", "shortest_distance_across_A": "The shortest distance between an atom of the substrate and one of the film.", "interface_dipole_eV": "How far joining raises the film's levels against the substrate's, from where a common vacuum level puts them."}, "search": ["the learned potential PET-MAD, with D3's dispersion, relaxed 32 placings of 2 pairs of endings, and has a work of separation of 1.26 J/m² for this one", "NaHoS₂ ends, before relaxing and in one cell of its face, in NaHoS₂, NaHoS₂ at 2.9 Å", "SiO₂ ends, before relaxing and in one cell of its face, in O, Si at 1.3 Å, O at 1.7 Å, O at 2.5 Å", "SiO₂ is chiral, and the search may have laid it in either hand", "the potential has no spin, and was given Y in place of Ho"], "other_endings": ["in the same DFT with SiO₂ ending in O, Si at 0.4 Å, O at 0.9 Å, O at 1.7 Å, which ranks 0.34 J/m² behind: valence offset −2.26 eV, conduction offset +2.18 eV, dipole +3.45 eV and work of separation 0.95 J/m², with a bare ionisation energy of 11.48 eV for SiO₂ and Si–S nearest across (its joined cell's furthest atom, of O, moved 1.53 Å; less sure, for states deep in a bare slab's gap, a rearranged joined cell and a rearranged bare slab)"], "bonding": "shortest distance across 2.13 Å (Si–S, the film's atom first); contacts within 1.17 times their covalent radii and 0.7 Å of both atoms' shortest: Si–S 2.4 per nm² at 2.13–2.18 Å, O–Na 1.6 per nm² at 2.14–2.22 Å, O–Ho 3.2 per nm² at 2.15–2.71 Å", "structure": {"cell_A": [[7.865, 7.97, 0.0], [-7.865, 7.97, 0.0], [0.0, 0.0, 51.2]], "symbols": "S Na Ho S S Na Ho S S Na Ho S S Na Ho S S Na Ho S S Na Ho S S Na Ho S S Na Ho S S Na Ho S S Na Ho S S Na Ho S S Na Ho S S Na Ho S S Na Ho S S Na Ho S S Na Ho S S Na Ho S S Na Ho S S Na Ho S S Na Ho S S Na Ho S S Na Ho S S Na Ho S S Na Ho S S Na Ho S S Na Ho S S Na Ho S S Na Ho S O Si O O Si O O Si O O Si O O Si O O Si O O Si O O Si O O Si O O Si O O Si O O Si O O Si O O Si O O Si O O Si O O Si O O Si O O Si O O Si O O Si O O Si O O Si O O Si O O Si O O Si O O Si O O Si O O Si O O Si O O Si O O Si O O Si O O Si O O Si O O Si O O Si O O Si O O Si O O Si O O Si O O Si O O Si O O Si O O Si O O Si O O Si O O Si O O Si O O Si O O Si O O Si O O Si O O Si O O Si O", "substrate_atoms": 112, "positions_from_the_learned_potential_A": [[5.9, 6.38, 6.86], [3.94, 4.3, 6.99], [-3.93, 8.15, 7.15], [-1.97, 10.08, 7.07], [0.0, 8.32, 9.8], [5.9, 6.21, 9.79], [-1.97, 10.24, 9.8], [3.93, 4.14, 9.89], [-1.97, 10.28, 12.56], [-3.93, 8.18, 12.64], [3.93, 4.19, 12.64], [5.9, 6.08, 12.71], [-0.0, 12.22, 15.36], [-1.97, 10.12, 15.44], [5.9, 6.13, 15.44], [-3.93, 8.02, 15.51], [5.9, 6.19, 18.16], [3.93, 4.09, 18.24], [-3.93, 8.07, 18.24], [-1.97, 9.96, 18.31], [-0.05, 8.16, 20.96], [5.88, 6.01, 21.04], [-2.05, 10.1, 21.14], [3.81, 3.99, 21.5], [-2.05, 10.34, 23.8], [-3.56, 7.77, 24.36], [0.16, 11.87, 23.8], [-1.55, 13.81, 24.6], [1.97, 6.38, 6.86], [0.0, 4.3, 6.99], [0.0, 0.18, 7.15], [1.97, 2.11, 7.07], [-3.93, 8.32, 9.8], [1.96, 6.21, 9.79], [1.97, 2.27, 9.8], [-0.0, 4.14, 9.89], [1.97, 2.31, 12.56], [0.0, 0.21, 12.64], [0.0, 4.19, 12.64], [1.97, 6.08, 12.71], [3.93, 4.25, 15.36], [1.97, 2.15, 15.44], [1.97, 6.13, 15.44], [0.0, 0.05, 15.51], [1.97, 6.19, 18.16], [0.0, 4.09, 18.24], [0.0, 0.1, 18.24], [-5.9, 9.96, 18.31], [-3.95, 8.17, 20.98], [1.9, 6.02, 21.15], [1.98, 2.08, 20.97], [0.06, 3.85, 21.41], [1.76, 2.29, 24.85], [-7.63, 7.88, 24.12], [4.02, 4.14, 24.66], [2.05, 6.13, 24.47], [-5.9, 6.38, 6.86], [0.0, 12.27, 6.99], [0.0, 8.15, 7.15], [1.97, 10.08, 7.07], [3.93, 8.32, 9.8], [-5.9, 6.21, 9.79], [1.97, 10.24, 9.8], [-0.0, 12.11, 9.89], [1.97, 10.28, 12.56], [0.0, 8.18, 12.64], [0.0, 12.16, 12.64], [-5.9, 6.08, 12.71], [-3.93, 4.25, 15.36], [1.97, 10.12, 15.44], [-5.9, 6.13, 15.44], [0.0, 8.02, 15.51], [-5.9, 6.19, 18.16], [-0.0, 12.06, 18.24], [-0.0, 8.07, 18.24], [1.97, 9.96, 18.31], [3.93, 8.05, 20.98], [-5.83, 6.03, 21.14], [1.99, 9.95, 21.06], [0.01, 11.93, 21.15], [2.01, 10.01, 23.8], [-0.21, 8.0, 23.82], [-3.93, 4.05, 23.77], [2.03, 13.78, 24.03], [-1.96, 6.38, 6.86], [-3.93, 4.3, 6.99], [3.93, 8.15, 7.15], [-1.97, 2.11, 7.07], [0.0, 0.34, 9.8], [-1.97, 6.21, 9.79], [-1.97, 2.27, 9.8], [-3.93, 4.14, 9.89], [-1.97, 2.31, 12.56], [3.93, 8.18, 12.64], [-3.93, 4.19, 12.64], [-1.97, 6.08, 12.71], [-0.0, 4.25, 15.36], [-1.97, 2.15, 15.44], [-1.97, 6.13, 15.44], [3.93, 8.02, 15.51], [-1.97, 6.19, 18.16], [-3.93, 4.09, 18.24], [3.93, 8.07, 18.24], [5.9, 9.96, 18.31], [0.07, 0.12, 20.97], [-1.96, 5.98, 20.85], [-1.92, 2.02, 21.06], [3.92, 11.82, 21.02], [5.94, 9.74, 23.65], [3.96, 8.07, 24.13], [-0.58, 3.92, 24.28], [-1.97, 5.81, 23.36], [-0.76, 3.24, 44.34], [-0.71, 4.45, 43.44], [2.87, 3.95, 43.16], [0.48, 4.81, 42.41], [1.83, 4.08, 41.92], [1.52, 2.58, 41.4], [2.45, 4.93, 40.7], [-6.32, 9.49, 40.19], [-1.65, 2.81, 39.75], [0.74, 2.1, 38.92], [-0.65, 2.79, 38.48], [-0.37, 4.31, 38.02], [-1.28, 1.96, 37.24], [-0.39, 5.35, 36.78], [2.81, 4.06, 36.34], [0.41, 4.74, 35.52], [1.8, 4.05, 35.07], [1.52, 2.53, 34.62], [2.42, 4.88, 33.84], [-6.33, 9.46, 33.38], [-1.66, 2.79, 32.94], [0.74, 2.1, 32.12], [-0.65, 2.79, 31.68], [-0.25, 4.33, 31.46], [-1.43, 2.06, 30.47], [-0.39, 5.32, 30.23], [2.89, 4.08, 29.49], [0.28, 4.55, 28.97], [1.72, 4.11, 28.41], [1.54, 2.58, 27.87], [2.01, 5.13, 27.2], [0.72, 1.92, 26.67], [-0.75, 2.71, 26.51], [-3.91, 9.61, 44.34], [-3.85, 10.83, 43.44], [-0.28, 10.32, 43.16], [-2.67, 11.19, 42.41], [-1.31, 10.46, 41.92], [-1.62, 8.96, 41.4], [-0.7, 11.3, 40.7], [-1.6, 7.9, 40.19], [-4.8, 9.19, 39.75], [-2.41, 8.48, 38.92], [-3.8, 9.17, 38.48], [-3.51, 10.69, 38.02], [-4.42, 8.34, 37.24], [-3.53, 11.73, 36.78], [-0.34, 10.43, 36.34], [-2.73, 11.12, 35.52], [-1.34, 10.43, 35.07], [-1.63, 8.91, 34.62], [-0.72, 11.26, 33.84], [-1.61, 7.86, 33.38], [-4.81, 9.16, 32.94], [-2.41, 8.48, 32.12], [-3.8, 9.17, 31.68], [-3.53, 10.68, 31.2], [-4.48, 8.28, 30.44], [-3.46, 11.71, 29.96], [-0.06, 10.66, 29.3], [-2.59, 11.04, 28.78], [-1.19, 10.52, 28.16], [-1.29, 8.96, 27.86], [-0.85, 11.5, 26.86], [-1.1, 7.69, 26.84], [-1.67, 7.99, 25.44], [5.53, 6.43, 44.34], [5.58, 7.64, 43.44], [-6.57, 7.14, 43.16], [6.77, 8.0, 42.41], [0.26, 15.24, 41.92], [-0.05, 13.74, 41.4], [-6.99, 8.12, 40.7], [-0.03, 12.68, 40.19], [4.64, 6.0, 39.75], [-0.84, 13.26, 38.92], [5.64, 5.98, 38.48], [5.92, 7.5, 38.02], [5.01, 5.15, 37.24], [5.91, 8.54, 36.78], [-6.63, 7.24, 36.34], [6.71, 7.93, 35.52], [0.23, 15.21, 35.07], [-0.06, 13.69, 34.62], [-7.01, 8.07, 33.84], [-0.04, 12.65, 33.38], [4.63, 5.97, 32.94], [-0.84, 13.26, 32.12], [5.64, 5.98, 31.68], [5.93, 7.51, 31.22], [5.06, 5.14, 30.42], [5.88, 8.57, 30.01], [-6.51, 7.05, 29.06], [6.88, 8.2, 28.82], [0.11, 15.28, 28.07], [-0.67, 13.97, 27.53], [-7.32, 8.28, 26.8], [-1.58, 12.97, 26.6], [-3.15, 12.7, 26.62], [2.39, 12.8, 44.34], [-5.43, 6.05, 43.44], [-1.85, 5.54, 43.16], [-4.24, 6.4, 42.41], [-2.88, 5.67, 41.92], [-3.2, 4.18, 41.4], [-2.27, 6.52, 40.7], [4.69, 11.08, 40.19], [1.49, 12.37, 39.75], [3.88, 11.67, 38.92], [2.49, 12.35, 38.48], [-5.09, 5.91, 38.02], [1.87, 11.53, 37.24], [-5.11, 6.95, 36.78], [-1.91, 5.65, 36.34], [-4.31, 6.34, 35.52], [-2.92, 5.65, 35.07], [-3.2, 4.12, 34.62], [-2.29, 6.47, 33.84], [4.68, 11.05, 33.38], [1.48, 12.35, 32.94], [3.88, 11.67, 32.12], [2.49, 12.35, 31.68], [-5.23, 5.91, 31.15], [2.03, 11.47, 30.43], [-5.08, 6.88, 29.86], [-1.95, 5.6, 30.02], [-4.13, 6.2, 28.72], [-2.66, 5.55, 28.57], [-2.67, 3.98, 28.16], [-1.78, 6.37, 27.52], [-2.38, 3.07, 26.85], [-2.72, 3.92, 25.56], [0.81, 8.02, 44.34], [0.86, 9.23, 43.44], [4.44, 8.73, 43.16], [2.05, 9.59, 42.41], [3.41, 8.86, 41.92], [3.1, 7.36, 41.4], [4.02, 9.71, 40.7], [3.12, 6.3, 40.19], [-0.08, 7.59, 39.75], [2.31, 6.89, 38.92], [0.92, 7.57, 38.48], [1.21, 9.09, 38.02], [0.29, 6.74, 37.24], [1.19, 10.13, 36.78], [4.38, 8.84, 36.34], [1.99, 9.52, 35.52], [3.38, 8.83, 35.07], [3.09, 7.31, 34.62], [4.0, 9.66, 33.84], [3.11, 6.27, 33.38], [-0.09, 7.57, 32.94], [2.31, 6.89, 32.12], [0.92, 7.57, 31.68], [1.2, 9.04, 31.03], [0.36, 6.72, 30.44], [1.36, 10.14, 29.83], [4.39, 8.55, 29.38], [2.22, 9.61, 28.55], [3.56, 8.89, 28.03], [3.12, 7.59, 27.13], [4.58, 9.71, 27.03], [1.92, 6.63, 26.57], [0.53, 7.35, 26.87]], "relaxed_positions_A": [[5.9, 6.38, 6.86], [3.94, 4.3, 6.99], [-3.93, 8.15, 7.15], [-1.97, 10.08, 7.07], [0.0, 8.32, 9.8], [5.9, 6.21, 9.79], [-1.97, 10.24, 9.8], [3.93, 4.14, 9.89], [-1.97, 10.28, 12.56], [-3.93, 8.18, 12.64], [3.93, 4.19, 12.64], [5.9, 6.08, 12.71], [0.0, 12.22, 15.36], [-1.97, 10.12, 15.44], [5.9, 6.13, 15.44], [-3.93, 8.02, 15.51], [5.9, 6.19, 18.16], [3.93, 4.09, 18.24], [-3.93, 8.07, 18.24], [-1.97, 9.96, 18.31], [-0.05, 8.17, 20.93], [5.87, 6.02, 21.04], [-2.05, 10.08, 21.13], [3.81, 3.98, 21.49], [-2.05, 10.33, 23.79], [-3.47, 7.79, 24.4], [0.18, 11.84, 23.76], [-1.55, 13.8, 24.51], [1.97, 6.38, 6.86], [0.0, 4.3, 6.99], [0.0, 0.18, 7.15], [1.97, 2.11, 7.07], [-3.93, 8.32, 9.8], [1.96, 6.21, 9.79], [1.97, 2.27, 9.8], [-0.0, 4.14, 9.89], [1.97, 2.31, 12.56], [0.0, 0.21, 12.64], [0.0, 4.19, 12.64], [1.97, 6.08, 12.71], [3.93, 4.25, 15.36], [1.97, 2.15, 15.44], [1.97, 6.13, 15.44], [0.0, 0.05, 15.51], [1.97, 6.19, 18.16], [0.0, 4.09, 18.24], [0.0, 0.1, 18.24], [-5.9, 9.96, 18.31], [-3.96, 8.19, 20.97], [1.9, 6.02, 21.1], [1.97, 2.07, 20.94], [0.05, 3.83, 21.4], [1.71, 2.32, 24.76], [-7.62, 7.88, 23.92], [4.04, 4.16, 24.56], [2.02, 6.13, 24.5], [-5.9, 6.38, 6.86], [0.0, 12.27, 6.99], [0.0, 8.15, 7.15], [1.97, 10.08, 7.07], [3.93, 8.32, 9.8], [-5.9, 6.21, 9.79], [1.97, 10.24, 9.8], [-0.0, 12.11, 9.89], [1.97, 10.28, 12.56], [0.0, 8.18, 12.64], [0.0, 12.16, 12.64], [-5.9, 6.08, 12.71], [-3.93, 4.25, 15.36], [1.97, 10.12, 15.44], [-5.9, 6.13, 15.44], [0.0, 8.02, 15.51], [-5.9, 6.19, 18.16], [0.0, 12.06, 18.24], [0.0, 8.07, 18.24], [1.97, 9.96, 18.31], [3.93, 8.06, 20.95], [-5.82, 6.02, 21.14], [2.0, 9.94, 21.04], [0.01, 11.9, 21.15], [2.02, 10.0, 23.78], [-0.12, 7.95, 23.7], [-3.92, 4.03, 23.74], [2.02, 13.74, 24.06], [-1.96, 6.38, 6.86], [-3.93, 4.3, 6.99], [3.93, 8.15, 7.15], [-1.97, 2.11, 7.07], [0.0, 0.34, 9.8], [-1.97, 6.21, 9.79], [-1.97, 2.27, 9.8], [-3.93, 4.14, 9.89], [-1.97, 2.31, 12.56], [3.93, 8.18, 12.64], [-3.93, 4.19, 12.64], [-1.97, 6.08, 12.71], [0.0, 4.25, 15.36], [-1.97, 2.15, 15.44], [-1.97, 6.13, 15.44], [3.93, 8.02, 15.51], [-1.97, 6.19, 18.16], [-3.93, 4.09, 18.24], [3.93, 8.07, 18.24], [5.9, 9.96, 18.31], [0.08, 0.13, 20.96], [-1.96, 5.97, 20.82], [-1.94, 2.0, 21.04], [3.92, 11.81, 21.02], [5.92, 9.72, 23.61], [3.99, 8.13, 24.49], [-0.61, 3.9, 24.23], [-2.01, 5.79, 23.34], [-0.76, 3.21, 44.29], [-0.71, 4.42, 43.39], [2.87, 3.92, 43.11], [0.48, 4.78, 42.36], [1.84, 4.05, 41.87], [1.53, 2.55, 41.35], [2.45, 4.9, 40.64], [-6.32, 9.46, 40.14], [-1.65, 2.78, 39.69], [0.74, 2.07, 38.87], [-0.65, 2.76, 38.42], [-0.36, 4.28, 37.96], [-1.28, 1.93, 37.19], [-0.38, 5.32, 36.73], [2.81, 4.02, 36.28], [0.42, 4.71, 35.47], [1.81, 4.02, 35.02], [1.52, 2.5, 34.56], [2.43, 4.85, 33.78], [-6.33, 9.43, 33.33], [-1.66, 2.75, 32.88], [0.74, 2.07, 32.07], [-0.65, 2.76, 31.62], [-0.26, 4.3, 31.42], [-1.43, 2.02, 30.42], [-0.4, 5.28, 30.17], [2.86, 4.02, 29.52], [0.27, 4.49, 28.93], [1.72, 4.06, 28.39], [1.59, 2.55, 27.8], [2.08, 5.12, 27.24], [0.72, 1.9, 26.6], [-0.76, 2.64, 26.61], [-3.9, 9.58, 44.29], [-3.85, 10.8, 43.39], [-0.28, 10.29, 43.11], [-2.66, 11.15, 42.36], [-1.31, 10.43, 41.87], [-1.62, 8.93, 41.35], [-0.7, 11.27, 40.64], [-1.6, 7.86, 40.14], [-4.8, 9.15, 39.69], [-2.41, 8.45, 38.87], [-3.8, 9.13, 38.42], [-3.51, 10.66, 37.96], [-4.42, 8.31, 37.19], [-3.53, 11.7, 36.73], [-0.33, 10.4, 36.28], [-2.73, 11.09, 35.47], [-1.34, 10.4, 35.02], [-1.63, 8.87, 34.56], [-0.72, 11.23, 33.78], [-1.61, 7.83, 33.33], [-4.8, 9.13, 32.88], [-2.41, 8.45, 32.07], [-3.8, 9.13, 31.62], [-3.5, 10.65, 31.17], [-4.49, 8.28, 30.39], [-3.48, 11.68, 29.93], [-0.1, 10.6, 29.26], [-2.62, 11.03, 28.73], [-1.23, 10.49, 28.11], [-1.37, 8.94, 27.78], [-0.84, 11.48, 26.83], [-1.04, 7.66, 26.81], [-1.47, 7.92, 25.36], [5.54, 6.39, 44.29], [5.59, 7.61, 43.39], [-6.57, 7.1, 43.11], [6.77, 7.97, 42.36], [0.26, 15.21, 41.87], [-0.05, 13.71, 41.35], [-6.99, 8.09, 40.64], [-0.03, 12.65, 40.14], [4.64, 5.97, 39.69], [-0.83, 13.23, 38.87], [5.64, 5.95, 38.42], [5.93, 7.47, 37.96], [5.02, 5.12, 37.19], [5.91, 8.51, 36.73], [-6.62, 7.21, 36.28], [6.71, 7.9, 35.47], [0.23, 15.18, 35.02], [-0.05, 13.66, 34.56], [-7.01, 8.04, 33.78], [-0.04, 12.62, 33.33], [4.63, 5.94, 32.88], [-0.83, 13.23, 32.07], [5.64, 5.95, 31.62], [5.94, 7.48, 31.17], [5.04, 5.12, 30.38], [5.9, 8.53, 29.95], [-6.52, 7.03, 29.04], [6.88, 8.15, 28.76], [0.13, 15.26, 28.01], [-0.65, 13.95, 27.45], [-7.26, 8.26, 26.76], [-1.55, 12.95, 26.52], [-3.13, 12.68, 26.52], [2.39, 12.77, 44.29], [-5.42, 6.01, 43.39], [-1.85, 5.51, 43.11], [-4.24, 6.37, 42.36], [-2.88, 5.64, 41.87], [-3.19, 4.14, 41.35], [-2.27, 6.49, 40.64], [4.69, 11.05, 40.14], [1.5, 12.34, 39.69], [3.89, 11.64, 38.87], [2.5, 12.32, 38.42], [-5.08, 5.87, 37.96], [1.87, 11.49, 37.19], [-5.1, 6.91, 36.73], [-1.91, 5.62, 36.28], [-4.3, 6.3, 35.47], [-2.91, 5.61, 35.02], [-3.2, 4.09, 34.56], [-2.29, 6.44, 33.78], [4.68, 11.02, 33.33], [1.49, 12.32, 32.88], [3.89, 11.64, 32.07], [2.5, 12.32, 31.62], [-5.22, 5.88, 31.1], [2.0, 11.44, 30.38], [-5.09, 6.87, 29.82], [-1.96, 5.59, 29.96], [-4.14, 6.19, 28.69], [-2.68, 5.55, 28.51], [-2.7, 3.97, 28.1], [-1.81, 6.36, 27.45], [-2.38, 3.05, 26.82], [-2.62, 3.89, 25.49], [0.82, 7.99, 44.29], [0.87, 9.2, 43.39], [4.44, 8.7, 43.11], [2.06, 9.56, 42.36], [3.41, 8.83, 41.87], [3.1, 7.33, 41.35], [4.02, 9.68, 40.64], [3.12, 6.27, 40.14], [-0.08, 7.56, 39.69], [2.31, 6.85, 38.87], [0.92, 7.54, 38.42], [1.21, 9.06, 37.96], [0.3, 6.71, 37.19], [1.19, 10.1, 36.73], [4.39, 8.81, 36.28], [1.99, 9.49, 35.47], [3.38, 8.8, 35.02], [3.09, 7.28, 34.56], [4.0, 9.63, 33.78], [3.11, 6.24, 33.33], [-0.09, 7.54, 32.88], [2.31, 6.85, 32.07], [0.92, 7.54, 31.62], [1.2, 9.02, 31.0], [0.36, 6.67, 30.39], [1.33, 10.11, 29.79], [4.4, 8.54, 29.35], [2.21, 9.59, 28.52], [3.56, 8.86, 28.0], [3.15, 7.56, 27.09], [4.53, 9.71, 26.99], [1.93, 6.59, 26.58], [0.56, 7.31, 27.01]], "largest_force_eV_per_A": 0.064}, "notes_on_the_results": {"warnings": ["Alone, the slab of SiO₂ has states deep in its gap, as a face that isn't fully reconstructed does. Its bare levels, the dipole and the work may therefore be far from a real surface's, and so may the line-up where the crystals hardly bond.", "The joined cell has rearranged, moving an atom of O in SiO₂ by 2.7 Å, and another search could end elsewhere.", "Alone, the slab of SiO₂ has rearranged, moving an atom of O by 2.7 Å. Its bare levels are that slab's, and the work is measured against it."]}, "run_times": ["structure search with the learned potential PET-MAD and D3 (277 atoms): 1,072 s on 16 vCPUs (AMD EPYC).", "r²SCAN+rVV10 potentials and edges of a bulk crystal in our DFT code, 2 runs (4 to 12 atoms): 4 s each on 16 vCPUs (AMD EPYC).", "HSE06 band edges of a bulk crystal in our DFT code (4 atoms): 23 s on 16 vCPUs (Intel Xeon).", "HSE06 band edges of a bulk crystal in our DFT code (12 atoms): 8 s on 16 vCPUs (AMD EPYC).", "r²SCAN+rVV10 relaxation of a slab in our DFT code, 5 runs (112 to 277 atoms): 119 to 1,111 s each on 16 vCPUs (Intel Xeon).", "r²SCAN+rVV10 single point of a slab in our DFT code, 5 runs (112 to 277 atoms): 85 to 502 s each on 16 vCPUs (Intel Xeon)."]}